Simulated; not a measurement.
{"material": "amorphous Si₃₅Al₂₃Sc₂₃Y₁₉ oxynitride with 7% N", "family": "silicate, aluminate and oxynitride glasses", "design": {"Al": 23, "Mg": 0, "Sr": 0, "La": 0, "Y": 19, "Sc": 23, "Ta": 0, "Ti": 0, "nitrogen": 7}, "nominal_atomic_percent": {"Si": 13.37, "Al": 8.78, "Sc": 8.78, "Y": 7.26, "O": 57.48, "N": 4.33}, "method": "One small cell of this glass, which a learned potential quenched from the melt. r²SCAN in the DFT code relaxed the atoms without spin, in a cell whose volume the potential had set, and HSE06 was run on the result. A gap lies between a cell's highest filled and lowest empty levels at Γ, so tail and defect states count. The formation energy is from the elements' crystals and O₂ and N₂ molecules, with no correction. The quench is many orders of magnitude faster than any real melt's, and the glass has no hydrogen or pores, so a deposited film may be denser or lighter. This composition may crystallise, unmix or lose nitrogen when it is really melted.", "check_against_measurements": "None of these values has been checked against measurements.", "atoms_in_the_cell": {"Al": 7, "N": 4, "O": 46, "Sc": 7, "Si": 11, "Y": 6}, "shows_crystalline_order": false, "formation_energy_ev_per_atom": -3.176, "r2scan_gap_ev": 3.647, "hse06_gap_ev": 4.829, "relaxation": {"converged": true, "steps": 13, "energy_change_ev": -0.137, "largest_force_left_ev_per_angstrom": 0.026}, "structure_from_the_learned_potential": {"cubic_cell_side_angstrom": 10.107, "positions_angstrom": {"Al": [[9.258, 8.233, 3.96], [1.749, 3.432, 4.553], [5.709, 5.835, 0.7], [1.334, 0.159, 5.12], [4.54, 5.802, 5.708], [2.492, 1.825, 2.505], [3.471, 6.461, 8.431]], "N": [[0.948, 0.114, 9.525], [2.738, 3.6, 3.008], [8.119, 8.688, 2.6], [7.668, 6.808, 7.736]], "O": [[2.675, 7.994, 8.923], [2.63, 9.069, 1.305], [4.118, 1.031, 2.877], [2.516, 9.0, 4.926], [3.649, 0.182, 9.133], [9.794, 4.975, 1.821], [0.344, 6.963, 3.614], [6.811, 9.635, 0.245], [9.992, 8.189, 8.012], [7.712, 2.902, 2.477], [5.114, 4.544, 6.806], [6.082, 6.659, 5.414], [3.493, 2.554, 8.15], [5.499, 2.042, 9.965], [0.497, 2.966, 0.072], [8.813, 1.287, 0.637], [0.87, 1.212, 1.988], [2.448, 4.98, 8.41], [2.586, 6.057, 1.769], [6.392, 1.665, 7.196], [8.61, 7.736, 0.082], [0.871, 3.028, 7.376], [3.726, 6.932, 6.771], [4.875, 8.649, 3.638], [0.222, 4.34, 4.356], [5.73, 3.306, 4.4], [4.909, 4.898, 1.973], [8.13, 5.737, 3.726], [6.532, 0.538, 3.94], [4.479, 0.643, 5.477], [8.881, 0.495, 7.7], [2.835, 3.777, 5.949], [3.104, 2.178, 0.75], [1.758, 1.676, 4.38], [6.986, 4.74, 0.321], [1.307, 0.033, 6.891], [6.07, 8.922, 6.816], [10.025, 9.73, 4.29], [6.31, 7.281, 1.46], [7.996, 8.269, 5.285], [8.037, 4.183, 6.404], [8.107, 2.97, 8.867], [9.765, 5.707, 9.133], [8.533, 1.858, 5.152], [4.876, 6.044, 9.327], [3.748, 5.953, 4.098]], "Sc": [[8.568, 3.612, 0.696], [7.26, 0.384, 5.958], [7.689, 3.746, 4.519], [9.075, 2.658, 7.085], [7.211, 1.109, 9.177], [6.609, 7.482, 3.528], [4.915, 2.656, 6.114]], "Si": [[2.35, 3.6, 7.513], [9.003, 7.081, 8.736], [4.939, 0.141, 3.975], [0.352, 1.377, 0.444], [6.986, 7.599, 6.464], [7.502, 8.419, 1.031], [9.721, 5.494, 3.355], [3.452, 5.052, 2.738], [2.444, 9.332, 9.861], [0.186, 9.778, 8.027], [3.945, 1.763, 9.562]], "Y": [[6.819, 4.745, 8.157], [5.49, 2.75, 2.215], [2.679, 7.92, 3.105], [1.258, 4.998, 0.276], [3.669, 9.13, 6.839], [8.685, 0.895, 2.968]]}}, "structure_relaxed_by_dft": {"cubic_cell_side_angstrom": 10.107, "positions_angstrom": {"Al": [[9.259, 8.208, 3.971], [1.73, 3.445, 4.565], [5.724, 5.809, 0.703], [1.317, 0.166, 5.119], [4.57, 5.832, 5.703], [2.454, 1.857, 2.505], [3.489, 6.453, 8.421]], "N": [[0.962, 0.108, 9.532], [2.755, 3.606, 3.044], [8.102, 8.642, 2.615], [7.68, 6.804, 7.737]], "O": [[2.708, 8.014, 8.899], [2.618, 9.035, 1.301], [4.018, 0.996, 2.892], [2.601, 9.102, 4.922], [3.665, 0.197, 9.151], [9.826, 4.961, 1.838], [0.362, 6.941, 3.636], [6.788, 9.682, 0.323], [9.993, 8.198, 8.007], [7.71, 2.899, 2.471], [5.106, 4.575, 6.808], [6.112, 6.664, 5.428], [3.469, 2.563, 8.151], [5.486, 2.071, 9.964], [0.491, 2.969, 0.064], [8.828, 1.271, 0.64], [0.863, 1.218, 1.982], [2.446, 4.984, 8.414], [2.641, 6.054, 1.767], [6.368, 1.727, 7.21], [8.572, 7.771, 0.061], [0.853, 3.036, 7.357], [3.735, 6.954, 6.761], [4.894, 8.621, 3.628], [0.183, 4.31, 4.361], [5.751, 3.288, 4.443], [4.946, 4.836, 1.979], [8.135, 5.712, 3.719], [6.469, 0.628, 3.706], [4.694, 0.62, 5.461], [8.857, 0.506, 7.798], [2.829, 3.789, 5.955], [3.08, 2.196, 0.753], [1.71, 1.699, 4.4], [7.057, 4.803, 0.304], [1.255, 0.036, 6.875], [6.077, 8.91, 6.834], [10.083, 9.689, 4.211], [6.285, 7.282, 1.46], [7.986, 8.286, 5.266], [8.032, 4.124, 6.412], [8.094, 2.962, 8.887], [9.798, 5.752, 9.155], [8.457, 1.797, 5.144], [4.873, 6.004, 9.335], [3.79, 5.96, 4.084]], "Sc": [[8.568, 3.614, 0.715], [7.01, 0.458, 5.861], [7.731, 3.717, 4.536], [9.046, 2.608, 7.102], [7.224, 1.102, 9.195], [6.639, 7.391, 3.511], [4.883, 2.724, 6.142]], "Si": [[2.318, 3.615, 7.513], [9.004, 7.1, 8.741], [4.927, 0.113, 3.898], [0.357, 1.38, 0.437], [7.017, 7.611, 6.462], [7.472, 8.421, 1.041], [9.725, 5.485, 3.364], [3.49, 5.041, 2.733], [2.461, 9.333, 9.859], [0.165, 9.791, 8.042], [3.936, 1.788, 9.573]], "Y": [[6.84, 4.735, 8.16], [5.511, 2.658, 2.284], [2.685, 7.913, 3.114], [1.253, 4.989, 0.286], [3.708, 9.14, 6.842], [8.686, 0.855, 2.943]]}}, "run_times": ["a learned potential's quench at 7 K/ps in LAMMPS, 4 melts to a run, 4 runs (398 atoms): 4,810 to 4,931 s each on 4 vCPUs (AMD EPYC).", "a learned potential's quench of 6 small cells in LAMMPS (81 atoms): 224 s on 4 vCPUs (AMD EPYC).", "r²SCAN relaxation, 6 runs (79 to 81 atoms): 22 to 122 s each on 16 vCPUs (AMD EPYC, Intel Xeon).", "r²SCAN single point, 6 runs (79 to 81 atoms): 7 to 13 s each on 16 vCPUs (AMD EPYC, Intel Xeon).", "HSE06 single point, 6 runs (79 to 81 atoms): 15 to 28 s each on 16 vCPUs (AMD EPYC, Intel Xeon)."]}